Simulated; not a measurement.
{"formula": "NaEu4S5", "space_group": "I4/m", "property": "band gap", "method": {"name": "HSE06, without phonons or spin–orbit coupling", "program": "dft", "known_error": "In our tests HSE06 and r²SCAN disagreed on which magnets are half-metals, as on Co₂MnSi and Co₂FeSi, and we have no test of one spin's gap against measurement."}, "notes": ["HSE06 exaggerates a metal's splitting of the spins, and can make a half-metal of one that really has no such gap, or no moments.", "The calculation keeps the crystal's symmetry, so it could miss a gap that needs orbitals or charges to order, or atoms to pair.", "The remaining notes are on the crystal's structure and ground state.", "r²SCAN can make the volume of a compound of divalent Eu 5% too small."], "caution": "Some of these results are doubtful; see the notes after them.", "values": {"band_gap_eV": 0.0, "gap_of_one_spin_eV": 3.45}, "structure": {"cell": {"a": 9.199, "c": 5.802}, "sites": [["Na", "2a", 0, 0, 0], ["Eu", "8h", 0.2035, 0.3986, 0], ["S", "2b", 0, 0, 0.5], ["S", "8h", 0.1021, 0.6937, 0]], "relaxed_in": "r²SCAN+rVV10", "starting_structure": "a guess, made by putting other elements into another crystal's structure, and relaxing or resizing it with learned potentials"}, "ground_state": {"method": "r²SCAN+rVV10", "program": "dft", "energy_above_hull_meV_per_atom": 0, "band_gap_eV": 0.0, "magnetic_order": "ferromagnetic"}, "notes_on_the_results": {"notes": ["It is a half-metal in HSE06: the minority spin has a gap of 3.45 eV, with the Fermi level about 1.7 eV above the gap's lower edge.", "HSE06's state is the lower of two that were found with the d or f orbitals filled differently, by 3 meV per atom.", "In r²SCAN+rVV10 it is a half-metal too.", "The remaining notes are on the crystal's structure and ground state.", "r²SCAN puts europium's filled 4f states too high, which often closes a gap, and then makes its magnetic order unreliable. In that functional the crystal's electrons nearly fill whole bands, so the real one may well be a semiconductor.", "r²SCAN+rVV10 can choose the wrong magnetic order in a metal."]}, "run_times": {"this_property": ["HSE06 single point with band energies, 2 runs (10 atoms, 81 k-points, bands at 9 k-points, spin-polarised): 78 s to 3.0 min each on 16 vCPUs (Intel Xeon).", "PBEsol+U single point (10 atoms, 3×3×3 k-mesh, spin-polarised): 11 s on 4 vCPUs (Intel Xeon).", "PBEsol+U search for the lowest filling of the orbitals (10 atoms, 3×3×3 k-mesh, spin-polarised, light settings): 5.5 min on 4 vCPUs (Intel Xeon).", "PBEsol+U single point (10 atoms, 3×3×3 k-mesh, spin-polarised): 14 s on 4 vCPUs (Intel Xeon).", "Together these used 91 vCPU-minutes."]}}